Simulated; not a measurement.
{"formula": "SrLaSi4N7", "space_group": "P6_3mc", "property": "lattice thermal conductivity", "of": {"temperature_K": 300}, "method": {"name": "harmonic phonons by finite displacements in r²SCAN", "program": "Our DFT code for the forces and phonopy 4.13 for the interpolation, with our own scripts for the force constants and sums", "known_error": "In our tests of r²SCAN, 11 of 136 crystals with a measured structure had an imaginary mode, and in 7 crystals whose lowest mode was at 20i to 73i cm⁻¹, VASP's lay within 9 cm⁻¹ of it."}, "notes": ["The remaining notes are on the crystal's structure and ground state.", "The gap in r²SCAN is typically 20 to 30% too narrow, by our tests."], "caution": "Some of these results are doubtful; see the notes after them.", "values": {"conductivity_W_per_m_K": null}, "structure": {"cell": {"a": 6.14, "c": 10.067}, "sites": [["Sr", "2b", "1/3", "2/3", 0], ["La", "2b", "1/3", "2/3", 0.363], ["Si", "2a", 0, 0, 0.4424], ["Si", "6c", 0.1744, 0.8256, 0.671], ["N", "2a", 0, 0, 0.253], ["N", "6c", 0.1483, 0.8517, 0.5041], ["N", "6c", 0.4849, 0.5151, 0.717]], "relaxed_in": "r²SCAN", "starting_structure": "a guess, made by putting other elements into another crystal's structure, and relaxing or resizing it with learned potentials"}, "ground_state": {"method": "r²SCAN", "program": "our DFT code", "energy_above_hull_meV_per_atom": 115, "magnetic_order": "none"}, "notes_on_the_results": {"notes": ["No conductivity was calculated, since the Boltzmann equation needs every phonon to be real.", "There are imaginary modes at 4 of the 4 wavevectors that were calculated. The lowest calculated mode is 124i cm⁻¹ at Γ. It has 88% of its kinetic energy on N and 12% on Si, and moves the atoms mostly perpendicular to c. N moves furthest. So the crystal would distort at 0 K, unless zero-point motion prevents it. Heat can make such a structure stable, which harmonic phonons can't show."]}, "run_times": {"this_property": ["Our DFT code, r²SCAN single point (26 atoms, 144 k-points): 26 s on 4 vCPUs (AMD EPYC).", "Our DFT code, r²SCAN single point, 78 runs: from 13 s (26 atoms, 144 k-points) to 1.9 min (52 atoms, 72 k-points) on 16 vCPUs, summing to 69 min.", "Our DFT code, r²SCAN DFPT permittivity and Born charges with their ground state (26 atoms, 48 k-points, further k-points of its own for the field's response): 17 s on 16 vCPUs (AMD EPYC).", "phonopy, phonon spectrum and thermal properties from given force constants (26 atoms): 5 s on 4 vCPUs (AMD EPYC).", "phonopy, phonon density of states from given force constants (26 atoms): 3 s on 4 vCPUs (AMD EPYC).", "Together these used 19 vCPU-hours."]}}